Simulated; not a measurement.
{"series": "Adsorption of HBr on bare oxides", "what_changes": "the oxide", "about": "These values are gathered from the members' own records, and the series may have further members that aren't given here. A pair of members is compared in the methods that have both. The methods disagree on it if two put it in opposite orders, each by more than any stated margin, and it's otherwise too close to tell if one is within that margin. Signs are counted likewise. A percentage is null where the mean size is within the margin. Agreement between methods doesn't show that they're right.", "quantities": [{"quantity": "adsorption energy, in eV", "methods_and_checks": ["Plane-wave PAW DFT, with one adsorbate in a periodic slab's cell. A learned potential proposed the poses, r²SCAN+rVV10 relaxed the best, and the other functionals took its lowest structure, which they relaxed again on metals and left as it was elsewhere, so another form may be lower in them. Each value is for the lowest structure found in which the adsorbate stays whole, counted from the clean slab and the free adsorbate, and is negative for binding. A member that reacted in every start, or in effect in its lowest structure, is missing. Reactions weren't searched for and no barrier was calculated, so a member with no remark on a lower product may be only metastable too. Members can also differ in their cell, as each one's coverage shows, and unlike surfaces in their slab's thickness and in how fully they're ended."], "members": [{"member": "bare MgO(100)", "note": "0.7 per nm²; no bond to the surface; the search also met a lower product of a reaction, at -1.51 eV in r²SCAN+rVV10; its class is unchecked against measurements", "r²SCAN+rVV10": -0.28, "rev-vdW-DF2": -0.22, "RPBE-D3": -0.27, "HSE06-D3": -0.36, "ωB97M-V": -0.25}, {"member": "bare α-quartz SiO₂(0001), closed by siloxane bridges", "note": "0.7 per nm²; no bond to the surface; its class is unchecked against measurements", "r²SCAN+rVV10": -0.21, "rev-vdW-DF2": -0.19, "RPBE-D3": -0.24, "HSE06-D3": -0.26, "ωB97M-V": -0.21}, {"member": "bare anatase TiO₂(101)", "note": "0.9 per nm²; Br bonded to the surface's Ti at 3.02 Å; the search also met a lower product of a reaction, at -1.14 eV in r²SCAN+rVV10; its class is unchecked against measurements", "r²SCAN+rVV10": -0.44, "rev-vdW-DF2": -0.35, "RPBE-D3": -0.32, "HSE06-D3": -0.48, "ωB97M-V": -0.43}, {"member": "bare Cu₂O(111)", "note": "0.8 per nm²; Br bonded to the surface's Cu at 2.32 Å; counted from a metastable form of the clean slab; its class is unchecked against measurements; its own record has a doubt. ", "r²SCAN+rVV10": -0.88, "rev-vdW-DF2": -0.74, "RPBE-D3": -0.71, "HSE06-D3": -0.76, "ωB97M-V": -0.5}, {"member": "bare wurtzite ZnO(10-10)", "note": "0.7 per nm²; Br bonded to the surface's Zn at 2.64 Å; the search also met a lower product of a reaction, at -2.44 eV in r²SCAN+rVV10; its class is unchecked against measurements", "r²SCAN+rVV10": -0.64, "rev-vdW-DF2": -0.54, "RPBE-D3": -0.51, "HSE06-D3": -0.63, "ωB97M-V": -0.59}, {"member": "bare β-Ga₂O₃(010)", "note": "0.7 per nm²; Br bonded to the surface's Ga at 2.63 Å; counted from a metastable form of the clean slab; the search also met a lower product of a reaction, at -2.92 eV in r²SCAN+rVV10; its class is unchecked against measurements", "r²SCAN+rVV10": -0.74, "rev-vdW-DF2": -0.62, "RPBE-D3": -0.54, "HSE06-D3": -0.73, "ωB97M-V": -0.7}, {"member": "bare bixbyite Y₂O₃(111)", "note": "0.5 per nm²; Br bonded to the surface's Y at 3.25 Å; the search also met a lower product of a reaction, at -3.66 eV in r²SCAN+rVV10; its class is unchecked against measurements", "r²SCAN+rVV10": -0.52, "rev-vdW-DF2": -0.45, "RPBE-D3": -0.38, "HSE06-D3": -0.55, "ωB97M-V": -0.52}, {"member": "bare monoclinic ZrO₂(-111)", "note": "0.8 per nm²; Br bonded to the surface's Zr at 3.09 Å; the search also met a lower product of a reaction, at -2.24 eV in r²SCAN+rVV10; its class is unchecked against measurements", "r²SCAN+rVV10": -0.47, "rev-vdW-DF2": -0.39, "RPBE-D3": -0.33, "HSE06-D3": -0.51, "ωB97M-V": -0.48}, {"member": "bare α-MoO₃(010)", "note": "0.8 per nm²; no bond to the surface; its class is unchecked against measurements", "r²SCAN+rVV10": -0.19, "rev-vdW-DF2": -0.14, "RPBE-D3": -0.16, "HSE06-D3": -0.21, "ωB97M-V": -0.18}, {"member": "bare bixbyite In₂O₃(111)", "note": "0.6 per nm²; Br partly bonded to the surface's In at 3.25 Å; the search also met a lower product of a reaction, at -3.06 eV in r²SCAN+rVV10; its class is unchecked against measurements", "r²SCAN+rVV10": -0.49, "rev-vdW-DF2": -0.39, "RPBE-D3": -0.38, "HSE06-D3": -0.49, "ωB97M-V": -0.49}, {"member": "bare hexagonal La₂O₃(0001)", "note": "0.8 per nm²; Br bonded to the surface's La at 3.37 Å; the search also met a lower product of a reaction, at -2.11 eV in r²SCAN+rVV10; its class is unchecked against measurements", "r²SCAN+rVV10": -0.32, "rev-vdW-DF2": -0.27, "RPBE-D3": -0.22, "HSE06-D3": -0.39, "ωB97M-V": -0.3}, {"member": "bare monoclinic HfO₂(-111)", "note": "0.8 per nm²; Br bonded to the surface's Hf at 3.05 Å; the search also met a lower product of a reaction, at -2.30 eV in r²SCAN+rVV10; its class is unchecked against measurements", "r²SCAN+rVV10": -0.5, "rev-vdW-DF2": -0.41, "RPBE-D3": -0.36, "HSE06-D3": -0.53, "ωB97M-V": -0.51}, {"member": "bare monoclinic WO₃(001)", "note": "0.9 per nm²; Br bonded to the surface's W at 3.00 Å, hydrogen-bonded; the search also met a lower product of a reaction, at -0.76 eV in r²SCAN+rVV10; its class is unchecked against measurements", "r²SCAN+rVV10": -0.61, "rev-vdW-DF2": -0.51, "RPBE-D3": -0.39, "HSE06-D3": -0.57, "ωB97M-V": -0.49}], "agreement": {"margin": 0.05, "all methods": {"on_each_member's_sign": {"agree": 13, "disagree": 0}, "on_each_pair's_order": {"agree": 51, "disagree": 2, "too_close_to_tell": 25}}, "rev-vdW-DF2 against r²SCAN+rVV10": {"on_each_member's_sign": {"agree": 13, "disagree": 0}, "on_each_pair's_order": {"agree": 66, "disagree": 0, "too_close_to_tell": 12}, "mean_difference": 0.0823, "mean_absolute_difference_as_percent_of_the_mean_size": 17.0, "mean_absolute_difference_in_changes_between_members_as_percent_of_their_mean_size": 15.7}, "RPBE-D3 against r²SCAN+rVV10": {"on_each_member's_sign": {"agree": 13, "disagree": 0}, "on_each_pair's_order": {"agree": 59, "disagree": 0, "too_close_to_tell": 19}, "mean_difference": 0.114, "mean_absolute_difference_as_percent_of_the_mean_size": 24.5, "mean_absolute_difference_in_changes_between_members_as_percent_of_their_mean_size": 34.6}, "HSE06-D3 against r²SCAN+rVV10": {"on_each_member's_sign": {"agree": 13, "disagree": 0}, "on_each_pair's_order": {"agree": 63, "disagree": 0, "too_close_to_tell": 15}, "mean_difference": -0.0138, "mean_absolute_difference_as_percent_of_the_mean_size": 8.6, "mean_absolute_difference_in_changes_between_members_as_percent_of_their_mean_size": 24.0}, "ωB97M-V against r²SCAN+rVV10": {"on_each_member's_sign": {"agree": 13, "disagree": 0}, "on_each_pair's_order": {"agree": 55, "disagree": 2, "too_close_to_tell": 21}, "mean_difference": 0.0492, "mean_absolute_difference_as_percent_of_the_mean_size": 10.8, "mean_absolute_difference_in_changes_between_members_as_percent_of_their_mean_size": 36.4}}}]}